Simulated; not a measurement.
{"formula": "LaAuIn3", "space_group": "I4mm", "property": "orbital make-up of the electronic states", "method": {"name": "r²SCAN, with Löwdin's projections of the states", "program": "our DFT code", "known_error": "In our tests on 61 crystals, our DFT code and VASP agreed within 0.05 eV on a centre and 1 point on a share nine times in ten, but another choice of orbitals often changes a share by 10 to 60% of itself, and typically moves a centre by 0.1 eV, or by 0.3 for an early metal's d and 0.7 for a metal's p."}, "notes": ["Our DFT code projects the states on free atoms' orbitals, made orthogonal by Löwdin's method, and our own script averages over energy, so counts and shares are approximate.", "A shell's centre is the mean energy of the middle 80% of its filled states, over all its element's atoms, and its marks are the means around their 10% and 90% points. Its count includes its share of the bonds, so a formally empty shell has one too.", "Energies are from the Fermi level, and states are counted down to −12 eV, or −17 for La 5d, In 5s and In 5p. A shell may have gaps between its marks, so its centre is a mean and needn't be a level. Weight in a distant band can pull a mark far out, and the centre too.", "Densities of states are of both spins, and are converged to about 5%, except beside narrow peaks and in dips. Those at the Fermi level are averaged over about 0.1 eV, so beside a steep edge they take in its tail.", "The rest of the states lies in shells that aren't named, such as most elements' outer s, or in no orbital, as between the atoms. Most metals' empty p shells aren't projected on, so their neighbours' counts and shares take in part of that weight.", "The d shell of La is wide enough to take in part of the neighbours' states, so its weight in the filled states and at the Fermi level can be too high.", "The f shell of La is empty in the free atom, so its count is mixed in from other states, and its weight in the filled states and at the Fermi level depends much on the projection.", "These states are calculated without spin–orbit coupling, which would split Au 5d and In 5p."], "structure": {"cell": {"a": 4.577, "c": 12.156}, "sites": [["La", "2a", 0, 0, 0], ["Au", "2a", 0, 0, 0.3871], ["In", "2a", 0, 0, 0.604], ["In", "4b", 0, 0.5, 0.2577]], "relaxed_in": "r²SCAN", "starting_structure": "a guess, made by putting other elements into another crystal's structure, and relaxing or resizing it with learned potentials"}, "values": {"filled_shells": {"La 5d": {"electrons_per_atom": 2.0, "centre_eV": -2.1, "lower_mark_eV": -6.2, "upper_mark_eV": -0.3}, "La 4f": {"electrons_per_atom": 0.2, "centre_eV": -1.34, "lower_mark_eV": -4.7, "upper_mark_eV": -0.1}, "Au 5d": {"electrons_per_atom": 9.5, "centre_eV": -5.13, "lower_mark_eV": -6.0, "upper_mark_eV": -4.0}, "In 5s": {"electrons_per_atom": 1.1, "centre_eV": -5.89, "lower_mark_eV": -8.9, "upper_mark_eV": -2.0}, "In 5p": {"electrons_per_atom": 2.2, "centre_eV": -3.13, "lower_mark_eV": -7.4, "upper_mark_eV": -0.7}}, "states_at_the_fermi_level_per_eV_per_atom": 0.28, "mean_states_per_eV_per_atom_in_ranges_from_the_fermi_level": {"−1.5 to 0 eV": 0.48, "−0.3 to 0 eV": 0.38, "0 to 0.3 eV": 0.19, "0 to 1.5 eV": 0.91}, "shares_at_the_fermi_level_percent": {"In 5p": 43, "La 5d": 37, "La 4f": 6, "In 5s": 5, "Au 5d": 3, "the rest": 6}, "states_at_the_fermi_level_per_eV_per_atom_of_its_element": {"La 5d": 0.51, "La 4f": 0.085, "Au 5d": 0.047, "In 5s": 0.023, "In 5p": 0.2}}, "ground_state": {"method": "r²SCAN", "program": "our DFT code", "energy_above_hull_meV_per_atom": 0, "magnetic_order": "none"}, "notes_on_the_results": {"notes": ["Within 1.5 eV of the Fermi level the density of states, per eV and atom and averaged over about 0.1 eV, is highest (5.81) at the upper end of that range. Within 1.5 eV of the Fermi level it is lowest (0.18) at +0.20 eV."]}, "run_times": {"this_property": ["Our DFT code, r²SCAN single point with density of states (5 atoms, 8×8×8 k-mesh, 15×15×15 k-mesh for the density of states): 64 s on 4 vCPUs (AMD EPYC)."]}}